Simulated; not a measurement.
{"title": "Ordered monolayers of R–SH (R = benzyl) on bare rutile TiO₂(110)", "method": "Plane-wave PAW DFT in VASP 6.6.1, at 0 K with no vibrations. rev-vdW-DF2 relaxed the structures, and r²SCAN+rVV10, optB88-vdW and BEEF-vdW are single points on those. The three vdW-DFs use VASP's recommended PAW datasets at 500 eV, and r²SCAN+rVV10 harder ones at 600 eV. The single points have real-space projectors, a dipole correction and on a metal a finer mesh of k-points than the relaxations. Smearing is Gaussian, of 0.15 eV on a metal and otherwise 0.03, and energies are extrapolated to none. At each density, rigid molecules with extended chains were packed from random starts, the learned potential PET-MAD-S with D3 relaxed and varied the best of those, and DFT relaxed the lowest few. The free molecule is the lowest of up to four conformers, with its chain extended. A second search on the potential began from the lowest arrangements of the heads and their protons that it had found with ethyl tails.", "known_errors": "This kind of calculation missed our marks against measured monolayers, each of which was compared at its measured density, or else at the one with the lowest energy per molecule. For 33 layers the change of work function was off by 0.5 to 0.6 eV (69 to 87%, by the functional), mostly too negative, which is about as poor as guessing one value. Only 8 of those were measured from a clean face, and there rev-vdW-DF2 was off by 0.4 eV (56%). The tilts of 22 were off by 23° (109%), mostly too large. The thicknesses of 13 were off by 18%, and the densities of 18 by 19%, both mostly too small. The energies are unchecked. A second, harder search of 55 random layers found a packing over 0.1 eV lower for 3 of them, by up to 0.3 eV (16%). It moved their changes of work function, which depend strongly on the packing, by about 0.14 eV (12%) on average, and by up to 1.6 eV. Finer k-points moved 16 layers' energies by at most 0.02 eV (0.3% on average). The layer is a perfect crystal with at most three molecules in its cell, on a flat face. So small a cell can space the heads unevenly, which overstates a layer's crowding. A real layer has disordered chains, domains and pinholes, and may rebuild the face, as thiolates do on Cu, Ag and Au by binding adatoms. The search started from the stated form of the head, with acidic protons free to move, so another form may be lower. No barrier to forming the layer, or to its falling apart, was calculated. The energies leave out the entropy that a gas loses on binding, and any solvent, so they don't by themselves say which density forms. ", "face": {"name": "bare rutile TiO₂(110)", "made": "The slab was cut from the bulk crystal, with 3 trilayers, of which the lowest is held. Its back has split water, which stands in for the crystal below. It keeps the lattice constants of r²SCAN+rVV10, and was relaxed again in each layer's own cell.", "caveat": "Binding on this face swings with the number of layers. On the bare slab, split water is bound about 0.1 eV (8%) more strongly than the mean for six and seven layers, and NH₃ within 2% of it. The slab's highest filled level lies in its lower half, about 0.3 eV inside the upper half's gap."}, "molecule": {"formula": "C₇H₈S", "smiles": "SCc1ccccc1", "R": "benzyl"}, "equation": "R–SH → RS* + H*", "notation": "* marks what is on the face, and a negative energy is downhill from the clean face and the gas. The H* is on one of the face's anions. A tilt is from the face's normal, and the thickness runs from the clean face's highest atom to each molecule's highest, both other than H, and is averaged over the cell's molecules. The change of work function is that of the vacuum level over the face, against that under the slab. It leaves out band bending.", "layers": [{"molecules_per_nm²": 5.23, "area_per_molecule_Å²": 19.1, "molecules_in_the_cell": 2, "k_points": "3×3", "energy_of_the_equation_per_molecule_eV": {"rev-vdW-DF2": -0.95, "r²SCAN+rVV10": -1.06, "optB88-vdW": -1.18, "BEEF-vdW": -0.5}, "energy_per_area_in_rev-vdW-DF2_eV_per_nm²": -4.9, "change_of_work_function_eV": {"rev-vdW-DF2": -1.58, "r²SCAN+rVV10": -1.55, "optB88-vdW": -1.59, "BEEF-vdW": -1.51}, "tilt_of_each_tail_degrees": [10, 14], "thickness_Å": 7.2, "each_molecule's_bonds_to_the_face_Å": ["S–Ti 2.38", "none"], "packings_relaxed_with_the_potential": 457, "DFT's_other_packings_above_it_eV_per_molecule": [0.05, 0.05, 0.1], "notes_on_the_results": {"doubts": ["Not every molecule has a bond to the face, going by distances.", "Protons moved as it relaxed. In each cell the molecules have given 1 to the face, where by the equation they give 2. The values are of the relaxed structure."]}}, {"molecules_per_nm²": 3.49, "area_per_molecule_Å²": 28.7, "molecules_in_the_cell": 2, "k_points": "2×3", "energy_of_the_equation_per_molecule_eV": {"rev-vdW-DF2": -1.27, "r²SCAN+rVV10": -1.4, "optB88-vdW": -1.49, "BEEF-vdW": -0.82}, "energy_per_area_in_rev-vdW-DF2_eV_per_nm²": -4.4, "change_of_work_function_eV": {"rev-vdW-DF2": -1.22, "r²SCAN+rVV10": -1.21, "optB88-vdW": -1.22, "BEEF-vdW": -1.15}, "tilt_of_each_tail_degrees": [49, 23], "thickness_Å": 5.5, "each_molecule's_bonds_to_the_face_Å": ["S–Ti 2.79", "S–Ti 2.43"], "packings_relaxed_with_the_potential": 421, "DFT's_other_packings_above_it_eV_per_molecule": [0.01, 0.03, 0.15], "notes_on_the_results": {"doubts": ["Protons moved as it relaxed. In each cell the molecules have given 1 to the face, where by the equation they give 2. The values are of the relaxed structure."]}}, {"molecules_per_nm²": 2.61, "area_per_molecule_Å²": 38.3, "molecules_in_the_cell": 1, "k_points": "3×3", "energy_of_the_equation_per_molecule_eV": {"rev-vdW-DF2": -1.14, "r²SCAN+rVV10": -1.29, "optB88-vdW": -1.35, "BEEF-vdW": -0.65}, "energy_per_area_in_rev-vdW-DF2_eV_per_nm²": -3.0, "change_of_work_function_eV": {"rev-vdW-DF2": -0.58, "r²SCAN+rVV10": -0.52, "optB88-vdW": -0.58, "BEEF-vdW": -0.51}, "tilt_of_each_tail_degrees": [59], "thickness_Å": 4.3, "each_molecule's_bonds_to_the_face_Å": ["S–Ti 2.42"], "packings_relaxed_with_the_potential": 206, "DFT's_other_packings_above_it_eV_per_molecule": [0.0, 0.04]}], "between_the_densities": {"molecules_per_nm²_with_the_lowest_energy_per_molecule": {"rev-vdW-DF2": 3.49, "r²SCAN+rVV10": 3.49, "optB88-vdW": 3.49, "BEEF-vdW": 3.49}, "one_density_is_within_0.05_eV_of_the_lowest_in_every_method": true, "energy_of_each_added_molecule_eV": {"from 2.61 to 3.49 per nm²": {"rev-vdW-DF2": -1.7, "r²SCAN+rVV10": -1.7, "optB88-vdW": -1.9, "BEEF-vdW": -1.3}, "from 3.49 to 5.23 per nm²": {"rev-vdW-DF2": -0.3, "r²SCAN+rVV10": -0.4, "optB88-vdW": -0.5, "BEEF-vdW": 0.1}}, "note": "An added molecule's energy is a small difference between two layers, which magnifies their errors several times."}, "structure_of_one_layer": {"molecules_per_nm²": 3.49, "cell_Å": [[7.142, 5.23, 0.0], [-3.83, 5.23, 0.0], [0.0, 0.0, 36.0]], "atoms_Å": ["O 3.42 10.30 1.39 held", "H -3.14 5.73 1.00 held", "O -1.92 2.62 2.00 held", "H 4.75 8.48 1.43 held", "Ti 0.00 0.00 3.27 held", "Ti -0.72 3.49 3.27 held", "O 0.44 1.90 3.27 held", "O -1.89 5.08 3.27 held", "O -1.92 2.62 4.54 held", "O -3.80 5.24 5.32", "Ti -1.91 2.62 6.68", "Ti -2.65 6.08 6.65", "O -1.46 4.52 6.56", "O 0.04 2.46 6.58", "O -3.83 5.22 7.89", "O -1.92 2.65 8.56", "Ti -3.86 5.26 9.99", "Ti -0.67 3.55 9.92", "O 0.48 1.90 9.96", "O -1.90 5.10 10.01", "O -1.89 2.57 11.17", "O -1.35 6.81 1.39 held", "H -0.76 7.48 1.00 held", "O 0.47 4.36 2.00 held", "H -0.01 5.00 1.43 held", "Ti 2.38 1.74 3.27 held", "Ti 1.66 5.23 3.27 held", "O 2.82 3.64 3.27 held", "O 0.49 6.82 3.27 held", "O 0.47 4.36 4.54 held", "O -1.46 6.96 5.32", "Ti 0.47 4.36 6.62", "Ti -0.27 7.83 6.43", "O 0.91 6.25 6.54", "O 2.42 4.20 6.57", "O -1.41 6.96 7.91", "O 0.46 4.38 8.56", "Ti -1.42 6.96 9.79", "Ti 1.68 5.22 10.01", "O 2.87 3.65 9.89", "O 0.50 6.87 10.01", "O 0.49 4.33 11.10", "O 1.03 8.56 1.39 held", "H 1.62 9.22 1.00 held", "O 2.85 6.10 2.00 held", "H 2.37 6.74 1.43 held", "Ti 4.76 3.49 3.27 held", "Ti 4.04 6.97 3.27 held", "O 5.20 5.38 3.27 held", "O 2.87 8.56 3.27 held", "O 2.85 6.10 4.54 held", "O 0.95 8.72 5.30", "Ti 2.85 6.11 6.61", "Ti 2.18 9.63 6.51", "O 3.29 8.00 6.55", "O 4.79 5.94 6.57", "O 0.96 8.68 7.82", "O 2.82 6.14 8.55", "Ti 0.94 8.72 9.60", "Ti 3.96 6.96 9.91", "O 5.17 5.36 9.85", "O 2.85 8.59 10.00", "O 2.88 6.10 11.11", "S -1.35 7.41 12.54", "C -0.11 6.39 13.48", "C -0.75 5.45 14.46", "C -1.34 5.94 15.64", "C -1.91 5.05 16.56", "C -1.89 3.68 16.32", "C -1.31 3.18 15.15", "C -0.74 4.07 14.22", "H 0.51 7.13 14.00", "H 0.49 5.84 12.74", "H -1.36 7.01 15.83", "H -2.37 5.44 17.47", "H -2.33 2.98 17.04", "H -1.29 2.11 14.95", "H -0.28 3.69 13.31", "S -0.34 0.17 12.39", "C -1.72 -0.99 12.78", "C -2.26 -0.76 14.16", "C -1.55 -1.23 15.28", "C -2.07 -1.04 16.56", "C -3.29 -0.38 16.74", "C -3.99 0.09 15.63", "C -3.48 -0.10 14.34", "H -1.32 -2.01 12.65", "H -2.53 -0.80 12.05", "H -0.59 -1.73 15.14", "H -1.51 -1.40 17.43", "H -3.70 -0.25 17.75", "H -4.96 0.59 15.76", "H -4.02 0.27 13.47", "H -2.45 6.74 12.97", "H -1.44 1.91 11.80"]}, "run_times": ["rev-vdW-DF2 relaxation of a molecule in VASP, with the learned potential PET-MAD-S choosing the steps, 2 runs (16 atoms): 227 to 473 s each on 32 vCPUs (AMD EPYC).", "single points of a molecule in VASP, in rev-vdW-DF2, optB88-vdW, BEEF-vdW (16 atoms): 255 s on 32 vCPUs (AMD EPYC).", "single points of a molecule in VASP, in r²SCAN+rVV10 (16 atoms): 181 s on 32 vCPUs (AMD EPYC).", "search over packings with the learned potential PET-MAD-S and D3, 12 runs (60 to 95 atoms): 437 to 1,073 s each on 32 vCPUs (AMD EPYC, Intel Xeon).", "rev-vdW-DF2 relaxation in VASP, with the learned potential PET-MAD-S choosing the steps, 14 runs (58 to 95 atoms): 407 to 1,847 s each on 32 vCPUs (AMD EPYC, Intel Xeon).", "rev-vdW-DF2 relaxation in VASP, with the learned potential PET-MAD-S choosing the steps, 4 runs (42 atoms): 672 to 1,037 s each on 16 vCPUs (AMD EPYC, Intel Xeon).", "single points in VASP, in rev-vdW-DF2, optB88-vdW, BEEF-vdW, 4 runs (58 to 95 atoms): 336 to 442 s each on 32 vCPUs (AMD EPYC, Intel Xeon).", "single points in VASP, in r²SCAN+rVV10, 6 runs (42 to 95 atoms): 667 to 939 s each on 32 vCPUs (AMD EPYC, Intel Xeon).", "single points in VASP, in rev-vdW-DF2, with spin, 3 runs (58 to 95 atoms): 362 to 520 s each on 32 vCPUs (AMD EPYC).", "single points in VASP, in rev-vdW-DF2, optB88-vdW, BEEF-vdW, 2 runs (42 atoms): 516 to 570 s each on 16 vCPUs (AMD EPYC).", "search over packings with the learned potential PET-MAD-S and D3, 6 runs (51 to 58 atoms): 196 to 443 s each on 16 vCPUs (AMD EPYC, Intel Xeon)."]}